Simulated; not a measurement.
{"formula": "Y6CSe5", "space_group": "C2/m", "property": "electric field gradients and quadrupole couplings", "method": {"name": "r²SCAN", "program": "dft", "known_error": "In our tests on 74 crystals, 83 quadrupole couplings of various elements lay typically 10% from the measured ones, and within 25% four times in five, though small ones can be far off."}, "notes": ["The gradients are for atoms at rest. Vzz is the tensor's principal value of largest size. A site's number counts its element's sites in the structure's order."], "caution": "Some of these results are doubtful; see the notes after them.", "structure": {"cell": {"a": 6.963, "b": 12.036, "c": 6.937, "beta": 109.43}, "sites": [["Y", "4i", 0.2202, 0, 0.773], ["Y", "8j", 0.2221, 0.1483, 0.2228], ["C", "2a", 0, 0, 0], ["Se", "2d", 0, 0.5, 0.5], ["Se", "4g", 0, 0.3343, 0], ["Se", "4h", 0, 0.1743, 0.5]], "relaxed_in": "r²SCAN", "starting_structure": "a guess, made by putting other elements into another crystal's structure, and relaxing or resizing it with learned potentials"}, "values": {"sites": {"Y1": {"Vzz_1e21_V_per_m2": -3.39, "asymmetry": 0.23}, "Y2": {"Vzz_1e21_V_per_m2": -3.54, "asymmetry": 0.18}, "C": {"Vzz_1e21_V_per_m2": 0.08, "asymmetry": 0.3, "Vzz_axis": "towards a neighbouring Y"}, "Se1": {"Vzz_1e21_V_per_m2": -4.85, "asymmetry": 0.99}, "Se2": {"Vzz_1e21_V_per_m2": -2.3, "asymmetry": 0.03}, "Se3": {"Vzz_1e21_V_per_m2": -3.1, "asymmetry": 0.2}}}, "ground_state": {"method": "r²SCAN", "program": "dft", "energy_above_hull_meV_per_atom": 0, "magnetic_order": "none"}, "notes_on_the_results": {"notes": ["At C, a coarser mesh of k-points changes the gradient by 12%.", "By Löwdin's projections, C's p orbital along the axis of Vzz holds 1.16 electrons, and the two across it 1.16 each on average. These counts move charge from anions to cations, so they compare only between sites with like neighbours, and to about 0.03 electron. In our tests an imbalance of under 0.2 electron followed the gradient poorly.", "At Y1, Y2, Se1, Se2 and Se3, a coarser mesh of k-points may change the gradient by up to a quarter, or by 0.04 × 10²¹ V/m² where it is small.", "Where the asymmetry is near 1, Vzz's sign and axis say little."]}, "run_times": {"this_property": ["r²SCAN single point with electric field gradients, 2 runs (12 atoms): 12 s (288 k-points) and 22 s (9×9×9 k-mesh) on 16 vCPUs (AMD EPYC).", "r²SCAN single point (12 atoms, 288 k-points): 20 s on 16 vCPUs (AMD EPYC).", "Together these used 14 vCPU-minutes."]}}